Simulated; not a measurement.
{"formula": "CmOBr", "space_group": "P4/nmm", "property": "magnetic ground state among collinear orders", "method": {"name": "r²SCAN+rVV10", "program": "dft", "known_error": "On compounds of Ce, Yb and the actinides in our tests, it told rightly whether a magnet has a net moment or is an antiferromagnet in 29 of 41, and gave moments to 30 of 43 that have no magnetic order."}, "notes": ["The moments are spins alone, and a site's is that within a sphere whose radius is about 0.4 of its atom's shortest bond.", "The values with spin–orbit coupling rest on a further run, with no atom moved and the spins started along c. All the others leave it out.", "Nearly all the compounds of Cm from which the hull is built are copies of like elements' compounds, so a missing competing phase is likelier than usual.", "The fillings of the 5f orbitals in these states weren't compared, so some of the difference between them may not be a coupling of the spins.", "The gap in r²SCAN+rVV10 is typically 20 to 30% too narrow, by our tests.", "With spin–orbit coupling a gap in r²SCAN+rVV10 is usually too narrow, so it needn't be nearer the real one than the gap without."], "caution": "Some of these results are doubtful; see the notes after them.", "values": {"magnetic_order": "antiferromagnetic", "kind_of_order_is_decided_in_this_method": true, "net_moment_μB_per_formula_unit": 0.0, "site_moments_μB": {"Cm": [6.35, -6.35]}, "with_spin_orbit": {"sizes_of_spin_moments_μB": {"Cm": 6.17}}, "without_it_on_the_same_k_points": {"sizes_of_spin_moments_μB": {"Cm": 6.35}}, "list_of_orders": [{"order": "spins opposed in all of the Cm–Cm pairs at 3.69 Å, none at 3.95 Å and none at 6.11 Å", "energy_meV_per_magnetic_atom": -23}, {"order": "the ground state's order (spins opposed in all of the Cm–Cm pairs at 3.69 Å, none at 3.95 Å and all at 6.11 Å)", "energy_meV_per_magnetic_atom": -23}, {"order": "spins opposed in half of the Cm–Cm pairs at 3.69 Å, all at 3.95 Å and half at 6.11 Å", "energy_meV_per_magnetic_atom": -23}, {"order": "spins opposed in half of the Cm–Cm pairs at 3.69 Å, half at 3.95 Å and half at 6.11 Å", "energy_meV_per_magnetic_atom": -17.0}, {"order": "parallel spins", "energy_meV_per_magnetic_atom": 0}]}, "structure": {"origin_choice": 2, "cell": {"a": 3.953, "c": 7.832}, "sites": [["Cm", "2c", 0.25, 0.25, 0.1531], ["O", "2a", 0.75, 0.25, 0], ["Br", "2c", 0.25, 0.25, 0.6502]], "relaxed_in": "r²SCAN+rVV10", "starting_structure": "a guess, made by putting other elements into another crystal's structure, with its cell estimated from like compounds, by learned potentials and a fit to DFT's volumes"}, "ground_state": {"method": "r²SCAN+rVV10", "program": "dft", "energy_above_hull_meV_per_atom": 0}, "notes_on_the_results": {"notes": ["By their coarse meshes of k-points, the list's energies can be several meV off.", "Spins are opposed in all of the Cm–Cm pairs at 3.68 Å and in none at 3.95 Å. The spins form alternating (001) layers, 2.4 to 5.4 Å apart.", "This is the lowest state found from 11 collinear starts. The list's distances and energies, per Cm, are from rougher runs with fewer k-points, on the structure relaxed from parallel spins. With the two compared states relaxed and with the full k-points, this state lies 23 meV per Cm below parallel spins. The order that is lowest in the list has no final run to set against this one, so the pattern of the opposed spins is in doubt. In rougher runs, whose k-points may differ, another magnetic order lies only 0.5 meV per Cm above the one that is given, and has a gap in r²SCAN+rVV10 that is about 0.5 eV wider. The list leaves out further states, from 0.0 up."]}}